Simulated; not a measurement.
{"formula": "FrAuSe2", "space_group": "P4/mbm", "property": "orbital make-up of the electronic states", "method": {"name": "r²SCAN+rVV10, with Löwdin's projections of the states", "program": "our DFT code", "known_error": "In our tests on 61 crystals, our DFT code and VASP agreed within 0.05 eV on a centre and 1 point on a share nine times in ten, but another choice of orbitals often changes a share by 10 to 60% of itself, and typically moves a centre by 0.1 eV, or by 0.3 for an early metal's d and 0.7 for a metal's p."}, "notes": ["Our DFT code projects the states on free atoms' orbitals, made orthogonal by Löwdin's method, and our own script averages over energy, so counts and shares are approximate.", "A shell's centre is the mean energy of the middle 80% of its filled states, over all its element's atoms, and its marks are the means around their 10% and 90% points. Its count includes its share of the bonds, so a formally empty shell has one too.", "Energies are from the valence-band top, and states are counted down to −12 eV, or −17 for Se 4p. A shell may have gaps between its marks, so its centre is a mean and needn't be a level. Weight in a distant band can pull a mark far out, and the centre too.", "The shares of the highest filled and the lowest empty state are means over any states that are degenerate with them. Those within 0.3 eV can differ, since a flatter band nearby can outweigh that state.", "The rest of the states lies in shells that aren't named, such as most elements' outer s, or in no orbital, as between the atoms. Most metals' empty p shells aren't projected on, so their neighbours' counts and shares take in part of that weight.", "These states are calculated without spin–orbit coupling, which would split Au 5d and Se 4p.", "The remaining notes are on the crystal's structure and ground state.", "Nearly all the compounds of Fr from which the hull is built are copies of like elements' compounds, so a missing competing phase is likelier than usual."], "caution": "The crystal's structure or ground state is in some doubt; see the notes after the results.", "structure": {"cell": {"a": 8.35, "c": 3.773}, "sites": [["Fr", "2a", 0, 0, 0], ["Au", "2d", 0, 0.5, 0], ["Se", "4h", 0.1381, 0.6381, 0.5]], "relaxed_in": "r²SCAN+rVV10", "starting_structure": "a guess, made by putting other elements into another crystal's structure, with its cell estimated from like compounds, by learned potentials and a fit to DFT's volumes"}, "values": {"filled_shells": {"Au 5d": {"electrons_per_atom": 9.2, "centre_eV": -4.28, "lower_mark_eV": -5.7, "upper_mark_eV": -2.5}, "Se 4p": {"electrons_per_atom": 4.7, "centre_eV": -2.07, "lower_mark_eV": -5.5, "upper_mark_eV": -0.5}}, "shares_within_0.3_eV_of_the_valence_band_top_percent": {"Se 4p": 83, "Au 5d": 12, "the rest": 5}, "shares_within_0.3_eV_of_the_conduction_band_bottom_percent": {"Se 4p": 67, "Au 5d": 21, "the rest": 12}, "shares_of_the_highest_filled_state_percent": {"Se 4p": 84, "Au 5d": 11, "the rest": 5}, "shares_of_the_lowest_empty_state_percent": {"Se 4p": 65, "Au 5d": 20, "the rest": 15}}, "ground_state": {"method": "r²SCAN+rVV10", "program": "our DFT code", "energy_above_hull_meV_per_atom": 0, "magnetic_order": "none"}, "notes_on_the_results": {"notes": ["The remaining notes are on the crystal's structure and ground state.", "At its size, the gap in r²SCAN+rVV10 is typically 20 to 40% too narrow, by our tests, and can be under half the real one."]}, "run_times": {"this_property": ["Our DFT code, r²SCAN+rVV10 single point with density of states (8 atoms, 128 k-points, 735-point k-mesh for the density of states): 21 s on 16 vCPUs (Intel Xeon)."]}}